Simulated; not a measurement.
{"formula": "Pt3Ga2Bi", "space_group": "Cmcm", "property": "orbital make-up of the electronic states", "method": {"name": "r²SCAN, with Löwdin's projections of the states", "program": "our DFT code", "known_error": "In our tests on 61 crystals, our DFT code and VASP agreed within 0.05 eV on a centre and 1 point on a share nine times in ten, but another choice of orbitals often changes a share by 10 to 60% of itself, and typically moves a centre by 0.1 eV, or by 0.3 for an early metal's d and 0.7 for a metal's p."}, "notes": ["Our DFT code projects the states on free atoms' orbitals, made orthogonal by Löwdin's method, and our own script averages over energy, so counts and shares are approximate.", "A shell's centre is the mean energy of the middle 80% of its filled states, over all its element's atoms, and its marks are the means around their 10% and 90% points. Its count includes its share of the bonds, so a formally empty shell has one too.", "Energies are from the Fermi level, and states are counted down to −12 eV, or −17 for Ga 4s, Ga 4p, Bi 6s and Bi 6p. A shell may have gaps between its marks, so its centre is a mean and needn't be a level. Weight in a distant band can pull a mark far out, and the centre too.", "Densities of states are of both spins, and are converged to about 5%, except beside narrow peaks and in dips. Those at the Fermi level are averaged over about 0.1 eV, so beside a steep edge they take in its tail.", "The rest of the states lies in shells that aren't named, such as most elements' outer s, or in no orbital, as between the atoms. Most metals' empty p shells aren't projected on, so their neighbours' counts and shares take in part of that weight.", "These states are calculated without spin–orbit coupling, which would split Bi 6p and Pt 5d."], "structure": {"cell": {"a": 11.781, "b": 6.929, "c": 5.503}, "sites": [["Pt", "4a", 0, 0, 0], ["Pt", "8e", 0.3081, 0, 0], ["Ga", "8g", 0.1604, 0.1787, 0.25], ["Bi", "4c", 0, 0.6582, 0.25]], "relaxed_in": "r²SCAN", "starting_structure": "a guess, made by putting other elements into a known structure and scaling its cell"}, "values": {"filled_shells": {"Pt 5d": {"electrons_per_atom": 9.0, "centre_eV": -3.6, "lower_mark_eV": -5.7, "upper_mark_eV": -1.9}, "Ga 4s": {"electrons_per_atom": 1.3, "centre_eV": -6.87, "lower_mark_eV": -8.9, "upper_mark_eV": -1.9}, "Ga 4p": {"electrons_per_atom": 2.0, "centre_eV": -3.95, "lower_mark_eV": -7.9, "upper_mark_eV": -0.8}, "Bi 6s": {"electrons_per_atom": 1.8, "centre_eV": -11.2, "lower_mark_eV": -12.8, "upper_mark_eV": -3.4}, "Bi 6p": {"electrons_per_atom": 2.9, "centre_eV": -4.03, "lower_mark_eV": -7.1, "upper_mark_eV": -0.7}}, "states_at_the_fermi_level_per_eV_per_atom": 0.37, "mean_states_per_eV_per_atom_in_ranges_from_the_fermi_level": {"−1.5 to 0 eV": 0.34, "−0.3 to 0 eV": 0.32, "0 to 0.3 eV": 0.36, "0 to 1.5 eV": 0.36}, "shares_at_the_fermi_level_percent": {"Pt 5d": 31, "Ga 4p": 28, "Bi 6p": 22, "Ga 4s": 7, "Bi 6s": 3, "the rest": 8}, "states_at_the_fermi_level_per_eV_per_atom_of_its_element": {"Pt 5d": 0.23, "Ga 4s": 0.078, "Ga 4p": 0.31, "Bi 6s": 0.074, "Bi 6p": 0.48}}, "ground_state": {"method": "r²SCAN", "program": "our DFT code", "energy_above_hull_meV_per_atom": 55, "magnetic_order": "none"}, "notes_on_the_results": {"notes": ["Within 1.5 eV of the Fermi level the density of states, per eV and atom and averaged over about 0.1 eV, is highest (0.43) at +1.20 eV. Within 1.5 eV of the Fermi level it is lowest (0.29) at −0.75 eV."]}, "run_times": {"this_property": ["Our DFT code, r²SCAN single point with density of states (12 atoms, 252 k-points, 1,452-point k-mesh for the density of states): 41 s on 16 vCPUs (Intel Xeon)."]}}